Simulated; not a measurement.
{"series": "Pairs of F on a site of O with a defect on a site of Zr in zircon-type ZrSiO4, at the charge +1", "what_changes": "the partner", "about": "These values are gathered from the members' own records, and the series may have further members that aren't given here. A pair of members is compared in the methods that have both. The methods disagree on it if two put it in opposite orders, each by more than any stated margin, and it's otherwise too close to tell if one is within that margin. Signs are counted likewise. A percentage is null where the mean size is within the margin. Agreement between methods doesn't show that they're right.", "quantities": [{"quantity": "the relaxation volume with the Fermi level tied to the conduction band's edge, in Å³", "methods_and_checks": ["Plane-wave PAW DFT, from supercells' stresses, with each method on its own lattice. Against measurements, and as a share of their mean size, HSE06 missed the volumes of 12 dopants in Si, Ge, GaAs and diamond by 20% on average, the pressure shifts of 16 levels in Si, Ge, GaAs and InP by 19%, and the traceless dipoles of 6 defects in Si and diamond by 26%, with every clear sign right. Most of those levels' shifts are largely the band's own. No other host was checked, and so no oxide or nitride."], "members": [{"member": "La on a site of Zr", "HSE06": 22.6, "DD-r²SCAN": 22.3, "HSEsol": 21.4}, {"member": "Y on a site of Zr", "HSE06": 13.8, "DD-r²SCAN": 14.2, "HSEsol": 12.8}], "agreement": {"margin": 0.7, "all methods": {"on_each_member's_sign": {"agree": 2, "disagree": 0}, "on_each_pair's_order": {"agree": 1, "disagree": 0}}, "DD-r²SCAN against HSE06": {"on_each_member's_sign": {"agree": 2, "disagree": 0}, "on_each_pair's_order": {"agree": 1, "disagree": 0}, "mean_difference": 0.05, "mean_absolute_difference_as_percent_of_the_mean_size": 1.9, "mean_absolute_difference_in_changes_between_members_as_percent_of_their_mean_size": 8.0}, "HSEsol against HSE06": {"on_each_member's_sign": {"agree": 2, "disagree": 0}, "on_each_pair's_order": {"agree": 1, "disagree": 0}, "mean_difference": -1.1, "mean_absolute_difference_as_percent_of_the_mean_size": 6.0, "mean_absolute_difference_in_changes_between_members_as_percent_of_their_mean_size": 2.3}}}]}